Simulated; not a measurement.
{"series": "the In 3d line of In that is bonded to two O and two P at an interface, from that of the InP there, by the stack", "what_changes": "the stack, and the atom's own place and strain", "about": "These values are gathered from the members' own records, and the series may have further members that aren't given here. A pair of members is compared in the methods that have both. The methods disagree on it if two put it in opposite orders, each by more than any stated margin, and it's otherwise too close to tell if one is within that margin. Signs are counted likewise. A percentage is null where the mean size is within the margin. Agreement between methods doesn't show that they're right.", "quantities": [{"quantity": "its shift, in eV", "methods_and_checks": ["XPS binding energies by ΔSCF in VASP 6.6.1, with plane waves to 420 eV and PAW potentials, in the screened hybrid HSE06, the meta-GGA r²SCAN and the GGA PBEsol, each self-consistent. A binding energy is the total energy with one core electron taken from one atom, less the ground state's, with the atoms held. The valence electrons relax about the hole. The hole is spherical and has no spin, and the other core electrons are frozen, so there are no multiplets, spin–orbit splittings, satellites or widths. The structures were relaxed beforehand in our DFT code's HSE06. The runs have the one k-point (¼, ¼, ¼). The electron leaves the cell, and the hole's periodic images are removed by this study's own solution of Komsa and Pasquarello's model, with the layers' calculated optical permittivities. That leaves a lone hole at its nearest interface, with the thick layer on each side going on for ever, and with any layer of under 8.5 Å between them as it is. No layer has free carriers. Each binding energy is calculated as a difference from the same line in a gas. A shift uses no measured value. The valence edge of InP is its bulk's, at the layer's middle in the clean stack, in each functional's own bands, and a crystal's includes spin–orbit coupling. Its distance from this cell's last filled level is our DFT code's, with r²SCAN's for PBEsol. A measurement from the Fermi level is higher by that level's height over the edge. Against measurements, this study's HSE06 values (r²SCAN's at metals) were off on average by 0.32 eV (28.4%) in 55 shifts of atoms at interfaces or defects (with the right sign in 50 of the 51 of 0.3 eV or more), 0.33 eV (12.1%) in 16 shifts between layers (with the right sign in 16 of the 16 of 0.3 eV or more) and 0.42 eV (42% of a typical shift of 1 eV) in 38 lines counted from another element's or from a metal's Fermi level. Our marks are 25% with nine right signs in ten for each of the first two groups, and 0.5 eV for the third. By those, the first misses. Without GeO₂'s values, whose miss led us to change Ge's PAW file, the first group was 0.29 eV (26.6%) off, and the first misses. 49 more measured values have no calculated one. A measured peak's assignment to a bonding is itself often inferred, and some were measured on another shell, as Ga's and Ge's 3d. Of the shifts in the first two groups, In's 2 were 0.20 eV (41%) off, too small. As a test of the frozen core, HSE06's shifts between gas molecules were set against all-electron ΔSCF in PySCF: In 3d was, in one shift, within 0.01 eV (1%). Each value is one atom's, in one small model, and atoms of one bonding differ by a few tenths of an eV in a glass. The core is frozen but for the hole."], "members": [{"member": "In5 in a stack of Al₂O₃ on In-terminated InP(001), 0.7 Å into the InP from interface 2", "note": "The disorder of so small a cell leaves a built-in field of about 0.5 V/nm in the film, in HSE06, which shifts its levels with depth.", "HSE06": 0.11, "r²SCAN": 0.07, "PBEsol": 0.04}, {"member": "In7 in a stack of HfO₂ on In-terminated InP(001), 0.6 Å into the InP from interface 2", "HSE06": 0.16, "r²SCAN": 0.14, "PBEsol": 0.07}], "agreement": {"margin": 0.1, "all methods": {"on_each_member's_sign": {"agree": 0, "disagree": 0, "too_close_to_tell": 2}, "on_each_pair's_order": {"agree": 0, "disagree": 0, "too_close_to_tell": 1}}, "r²SCAN against HSE06": {"on_each_member's_sign": {"agree": 1, "disagree": 0, "too_close_to_tell": 1}, "on_each_pair's_order": {"agree": 0, "disagree": 0, "too_close_to_tell": 1}, "mean_difference": -0.03, "mean_absolute_difference_as_percent_of_the_mean_size": 22.2, "mean_absolute_difference_in_changes_between_members_as_percent_of_their_mean_size": null}, "PBEsol against HSE06": {"on_each_member's_sign": {"agree": 0, "disagree": 0, "too_close_to_tell": 2}, "on_each_pair's_order": {"agree": 0, "disagree": 0, "too_close_to_tell": 1}, "mean_difference": -0.08, "mean_absolute_difference_as_percent_of_the_mean_size": 59.3, "mean_absolute_difference_in_changes_between_members_as_percent_of_their_mean_size": null}}}]}